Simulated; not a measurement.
{"formula": "Nb2Ni12P7", "space_group": "P-6", "property": "plasma frequency and Fermi velocity", "method": {"name": "r²SCAN", "program": "The DFT code and BoltzTraP2 26.3.1", "known_error": "In our tests on 28 metals, its plasma frequencies missed the measured ones by 13% in the median and were mostly too high, most of all in the magnets Fe and FeSn, at 1.7 and 2.6 times the measured."}, "notes": ["BoltzTraP2 interpolated the bands from 120 irreducible k-points. The sums over the Fermi surface are at 300 K, without spin–orbit coupling. The plasma frequency is Drude's, unscreened. All electrons are taken to have one mean free path λ, which isn't calculated. Correlations that make electrons heavier are left out."], "structure": {"cell": {"a": 8.943, "c": 3.465}, "sites": [["Nb", "1a", 0, 0, 0], ["Nb", "1d", "1/3", "2/3", 0.5], ["Ni", "3j", 0.0915, 0.3865, 0], ["Ni", "3j", 0.3908, 0.2243, 0], ["Ni", "3k", 0.06, 0.7669, 0.5], ["Ni", "3k", 0.5325, 0.1165, 0.5], ["P", "1e", "2/3", "1/3", 0], ["P", "3j", 0.0903, 0.6266, 0], ["P", "3k", 0.2477, 0.0463, 0.5]], "relaxed_in": "r²SCAN", "starting_structure": "a guess, made by putting other elements into another crystal's structure, and relaxing or resizing it with learned potentials"}, "values": {"plasma_frequency_eV": 2.08, "rms_fermi_velocity_1e5_m_per_s": 2.9, "resistivity_times_mean_free_path_1e-16_ohm_m2": 34.8, "lowest_plasma_frequency_eV": 2.01, "highest_plasma_frequency_eV": 2.12, "resistivity_times_mean_free_path_along_best_axis_1e-16_ohm_m2": 33.3, "resistivity_times_mean_free_path_along_worst_axis_1e-16_ohm_m2": 35.6}, "ground_state": {"method": "r²SCAN", "program": "dft", "energy_above_hull_meV_per_atom": 0, "magnetic_order": "none"}, "notes_on_the_results": {"notes": ["The plasma frequency is 2.12 eV in the ab plane and 2.01 along c, with a root mean square of 2.08. On their own k-mesh, these sums have 0.23 states per eV and atom at the Fermi level.", "The resistivity times λ is 35.6 × 10⁻¹⁶ Ω m² in the ab plane and 33.3 along c, with a harmonic mean of 34.8."]}, "run_times": {"this_property": ["r²SCAN single point with band energies, 3 runs (21 atoms, 275 k-points): from 15 s (bands at 42 k-points) to 75 s (bands at 320 k-points) on 16 vCPUs (AMD EPYC), summing to 1.9 min.", "BoltzTraP2, band interpolation and Boltzmann transport, 2 runs (21 atoms): 4 s (6 bands, 42 irreducible k-points) and 4 s (7 bands, 120 irreducible k-points) on 4 vCPUs (AMD EPYC).", "Together these used 31 vCPU-minutes."]}}